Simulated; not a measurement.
{"material": "P6/mmm TaB₂(10-12) on I4/mmm Sr₃Ti₂O₇(001)", "family": "metals on semiconductors and insulators", "design": {"substrate": "Sr3Ti2O7", "film": "TaB2", "fit": 1}, "method": "One abrupt interface between two stoichiometric slabs in vacuum, at 0 K, with the film strained to the substrate. Each crystal was relaxed beforehand in r²SCAN+rVV10 in VASP. The learned potential PET-MAD ranked its faces and endings, and with D3 chose the arrangement, and but for a ferromagnet set the film's thinning and inner displacements and each slab's far face, which DFT holds as they are. r²SCAN+rVV10 in our DFT code (PAW, 480 eV, dipole correction) relaxed up to 6 Å on each side of the interface, and the same atoms of each slab alone, for up to three pairs of endings. The values are those of the pair with the highest work of separation less what its two cuts cost in the potential. Band edges are those of the unstrained bulk crystals in HSE06, plus any spin–orbit shift from r²SCAN in VASP, lined up by the atoms' potentials in each slab's middle, and followed to the interface along any field there.", "check_against_measurements": {"summary": "The barriers were compared with published measurements on 249 pairs, whatever face was measured and with a pair's two barriers related by its measured gap, and were 0.45 eV off for electrons and 0.53 for holes (root mean square), with the largest misses on wide gaps. Their differences between two substrates under one metal beat predicting none, though for electrons only narrowly without the gaps of over 5 eV, but those between two metals on one substrate didn't: they were 0.44 eV off against 0.38, though 70% of those measured at 0.2 eV or more had the right sign. The works were compared with those of 62 pairs, mostly from liquid drops on ceramics or glass and then raised by 28% (the median by which the solid metals' calculated surface energies exceed their liquids' measured surface tensions), and were 0.76 J/m² too high on average, most of all on nitrides, SiC and diamond, and their differences were worse than predicting none (1.04 against 0.54 J/m²). The dipole is unchecked. Where two metals' barriers were calculated to differ by 0.65 eV or more, the measured difference was typically a third of that, so a ranking of metals is the calculation's, and may not hold in real contacts. The 25 electron barriers that were calculated at 0.6 eV or less, with 1.5 eV or more for holes, were 0.5 eV too low on average. About a fifth of the library was added after this comparison: most of its magnets, ordered alloys and semimetals, every crystal of over 24 atoms, and those with Pr, Nd or a noble gas. Eleven electron barriers with those metals, seven of them Cr's, were then 0.77 eV off, or 0.43 without Cr on BN, which was 2.2 eV too low. Three more were stopped unfinished.", "properties": {"electron barrier": {"bar": "missed, with an error in a change of substrate of 0.63 eV, against a bar of 0.40 and 1.31 for predicting no change", "least_change_taken_as_resolved": "0.65 eV"}, "hole barrier": {"bar": "missed, with an error in a change of substrate of 0.80 eV, against a bar of 0.40 and 1.71 for predicting no change", "least_change_taken_as_resolved": "0.8 eV"}}, "failed": {"a barrier's change between two metals on one substrate": "an error of 0.44 eV, against a bar of 0.40 and 0.38 for predicting no change", "work of separation": "an error in a change of 1.04 J/m², against a bar of 0.45 and 0.54 for predicting no change"}}, "warnings": ["Nothing tests whether the two crystals would react, or whether this interface could be grown. Other faces, endings or oxygen contents can give very different values."], "caution": "Some of these results are doubtful; see the notes after them.", "substrate": {"formula": "Sr3Ti2O7", "space_group": "I4/mmm", "lattice_lengths_A": [3.896, 3.896, 20.329], "face": "(001)", "cells_in_the_ending": 1, "outer_planes_before_relaxing": "SrO, TiO₂ at 2.0 Å", "hse06_gap_eV": 3.45, "spin_orbit_coupling_included": true, "bare_ionisation_energy_eV": 4.76, "bare_electron_affinity_eV": 1.31}, "film": {"formula": "TaB2", "space_group": "P6/mmm", "lattice_lengths_A": [3.082, 3.082, 3.31], "face": "(10-12)", "cells_in_the_ending": 1, "outer_planes_before_relaxing": "Ta, B at 0.5 Å, B at 0.9 Å, Ta at 1.4 Å", "bare_work_function_eV": 4.01}, "fit": "4 cells of TaB₂(10-12) on 5 of Sr₃Ti₂O₇(001), with [14-5-3] along [2-10], in 75.9 Å² and 216 atoms; the film is strained by −0.1% and −1.9% in the plane and +0.4% along its normal", "values": {"electron_barrier_eV": -0.1, "hole_barrier_eV": 3.55, "work_of_separation_J_per_m2": 1.72, "shortest_distance_across_A": 1.92, "interface_dipole_eV": 2.8}, "standard_errors": {"electron_barrier_eV": 0.2, "hole_barrier_eV": 0.2}, "definitions": {"electron_barrier_eV": "The substrate's conduction edge less the Fermi level.", "hole_barrier_eV": "The Fermi level less the substrate's valence edge.", "work_of_separation_J_per_m2": "The energy to part the interface into two relaxed slabs, with the film still strained.", "shortest_distance_across_A": "The shortest distance between an atom of the substrate and one of the film.", "interface_dipole_eV": "How far joining raises the film's levels against the substrate's, from where a common vacuum level puts them.", "standard_errors": "Rough allowances for tied endings, a field in a slab or charge in r²SCAN's bands. They aren't statistical, and leave out the method's own error."}, "search": ["the learned potential PET-MAD, with D3's dispersion, relaxed 32 placings of 2 pairs of endings, and has a work of separation of 1.85 J/m² for this one", "Sr₃Ti₂O₇ ends, before relaxing and in one cell of its face, in SrO, TiO₂ at 2.0 Å", "TaB₂ ends, before relaxing and in one cell of its face, in Ta, B at 0.5 Å, B at 0.9 Å, Ta at 1.4 Å"], "other_endings": ["in the same DFT with TaB₂ ending in B, B at 0.5 Å, Ta at 0.9 Å, B at 1.4 Å, which ranks 0.67 J/m² behind: electron barrier 1.00 eV, hole barrier 2.46 eV, dipole +2.73 eV and work of separation 1.04 J/m²"], "bonding": "shortest distance across 1.92 Å (Ta–O, the film's atom first); contacts within 1.17 times their covalent radii and 0.7 Å of both atoms' shortest: Ta–O 5.3 per nm² at 1.92–2.11 Å, B–Sr 5.3 per nm² at 3.10–3.15 Å", "structure": {"cell_A": [[3.896, 7.792, 0.0], [-7.792, 3.896, 0.0], [0.0, 0.0, 44.8]], "symbols": "O Sr Ti O O Sr O O O Ti Sr O O Sr Ti O O Sr O O O Ti Sr O O Sr Ti O O Sr O O O Ti Sr O O Sr Ti O O Sr O O O Ti Sr O O Sr Ti O O Sr O O O Ti Sr O O Sr Ti O O Sr O O O Ti Sr O O Sr Ti O O Sr O O O Ti Sr O O Sr Ti O O Sr O O O Ti Sr O O Sr Ti O O Sr O O O Ti Sr O O Sr Ti O O Sr O O O Ti Sr O B B Ta B B Ta B B Ta B B Ta B B Ta B B Ta B B Ta B B Ta B B Ta B B Ta B B Ta B B Ta B B Ta B B Ta B B Ta B B Ta B B Ta B B Ta B B Ta B B Ta B B Ta B B Ta B B Ta B B Ta B B Ta B B Ta B B Ta B B Ta B B Ta B B Ta B B Ta B B Ta", "substrate_atoms": 120, "positions_from_the_learned_potential_A": [[-0.0, 7.79, 6.96], [-1.94, 5.85, 7.16], [-3.89, 3.9, 8.87], [-0.0, 5.84, 8.91], [-1.95, 7.79, 8.91], [-1.94, 5.85, 10.89], [-3.9, 3.89, 10.88], [-3.9, 5.84, 12.82], [-1.95, 3.9, 12.82], [-3.9, 3.9, 12.85], [-1.95, 5.84, 14.62], [-3.9, 3.9, 14.81], [-1.95, 5.84, 17.09], [-3.9, 3.9, 17.28], [-1.95, 5.84, 19.05], [-1.95, 7.79, 19.08], [-0.0, 5.84, 19.08], [-3.97, 3.88, 21.01], [-1.78, 5.72, 21.12], [-1.94, 3.9, 23.39], [-3.83, 5.84, 22.95], [-1.9, 5.78, 22.91], [-4.19, 3.87, 24.89], [-3.08, 5.89, 25.94], [-3.9, 3.89, 6.96], [-1.94, 9.74, 7.16], [-3.89, 7.79, 8.87], [-0.0, 9.74, 8.91], [-5.85, 3.89, 8.91], [-1.94, 9.74, 10.89], [-3.9, 7.79, 10.88], [-3.9, 9.74, 12.82], [-1.95, 7.79, 12.82], [-3.9, 7.79, 12.85], [-1.95, 9.74, 14.62], [-3.9, 7.79, 14.81], [-1.95, 9.74, 17.09], [-3.9, 7.79, 17.28], [-1.95, 9.74, 19.05], [-5.84, 3.9, 19.08], [-0.0, 9.74, 19.08], [-3.91, 7.81, 21.0], [-1.9, 9.67, 21.01], [-1.9, 7.71, 23.05], [-3.95, 9.75, 22.86], [-1.93, 9.73, 23.01], [-3.91, 7.87, 24.58], [-2.01, 9.75, 24.81], [-3.9, 7.79, 6.96], [-5.84, 5.85, 7.16], [-7.79, 3.9, 8.87], [-3.9, 5.84, 8.91], [1.95, 3.89, 8.91], [-5.84, 5.85, 10.89], [3.89, 7.79, 10.88], [0.0, 1.95, 12.82], [-5.84, 3.9, 12.82], [0.0, 0.0, 12.85], [-5.84, 5.84, 14.62], [-7.79, 3.9, 14.81], [-5.84, 5.84, 17.09], [0.0, 0.0, 17.28], [-5.84, 5.84, 19.05], [1.95, 3.9, 19.08], [-3.9, 5.84, 19.08], [-7.75, 3.91, 21.03], [-5.84, 5.9, 21.01], [-5.84, 3.9, 22.86], [-0.03, 1.96, 22.97], [-5.84, 5.87, 23.01], [-7.64, 3.95, 24.74], [-5.89, 5.8, 24.81], [3.89, 7.79, 6.96], [1.96, 5.85, 7.16], [0.01, 3.9, 8.87], [-3.9, 9.74, 8.91], [1.95, 7.79, 8.91], [1.95, 5.85, 10.89], [-0.0, 3.89, 10.88], [0.0, 5.84, 12.82], [-5.84, 7.79, 12.82], [0.0, 3.9, 12.85], [1.95, 5.84, 14.62], [0.0, 3.9, 14.81], [1.95, 5.84, 17.09], [0.0, 3.9, 17.28], [1.95, 5.84, 19.05], [1.95, 7.79, 19.08], [-3.9, 9.74, 19.08], [0.05, 3.81, 20.99], [1.76, 5.88, 21.12], [1.92, 3.96, 23.04], [-0.01, 5.84, 23.54], [1.9, 5.91, 22.95], [0.18, 3.77, 25.11], [2.48, 5.98, 25.4], [-0.0, 3.89, 6.96], [-1.94, 1.95, 7.16], [0.01, 7.79, 8.87], [-0.0, 1.95, 8.91], [-1.95, 3.89, 8.91], [-1.94, 1.95, 10.89], [-0.0, 7.79, 10.88], [-3.9, 1.95, 12.82], [1.95, 7.79, 12.82], [0.0, 7.79, 12.85], [-1.95, 1.95, 14.62], [0.0, 7.79, 14.81], [-1.95, 1.95, 17.09], [0.0, 7.79, 17.28], [-1.95, 1.95, 19.05], [-1.95, 3.9, 19.08], [-0.0, 1.95, 19.08], [-0.01, 7.87, 21.01], [-1.98, 2.02, 21.12], [1.92, 7.81, 23.09], [-3.87, 1.96, 23.07], [-1.95, 1.97, 23.01], [-0.06, 7.9, 25.07], [-1.85, 1.66, 25.29], [-4.39, 3.82, 37.84], [-4.14, 5.53, 37.59], [-6.26, 4.83, 36.99], [3.16, 7.96, 36.77], [-0.54, 1.86, 36.3], [-3.69, 4.06, 35.63], [-5.95, 3.31, 35.2], [-5.71, 5.01, 34.74], [-0.13, 0.38, 34.3], [-4.28, 5.49, 33.8], [-4.06, 7.18, 33.34], [-5.31, 3.52, 32.88], [-3.64, 10.57, 32.41], [-7.33, 4.47, 31.94], [-3.71, 5.67, 31.48], [-5.93, 4.93, 31.0], [-5.71, 6.63, 30.55], [-3.06, 10.77, 30.05], [-3.31, 4.18, 29.61], [2.76, 7.84, 29.04], [-5.34, 5.11, 28.73], [-7.53, 4.39, 27.92], [0.5, 2.2, 27.74], [-1.73, 1.62, 27.25], [0.48, 8.69, 37.84], [-3.16, 2.61, 37.59], [-1.39, 9.7, 36.99], [-3.66, 8.94, 36.77], [-3.46, 10.63, 36.3], [1.18, 8.93, 35.63], [-1.08, 8.18, 35.2], [-0.84, 9.88, 34.74], [-3.05, 9.14, 34.3], [-3.31, 2.56, 33.8], [-3.09, 4.26, 33.34], [-0.44, 8.39, 32.88], [-2.66, 7.65, 32.42], [-2.46, 9.35, 31.94], [-2.72, 2.75, 31.46], [-1.05, 9.81, 30.98], [-4.73, 3.71, 30.54], [-2.07, 7.86, 30.08], [-2.33, 1.27, 29.56], [-4.06, 8.81, 29.15], [-4.34, 2.25, 28.64], [-2.64, 9.28, 28.0], [-2.47, 10.96, 27.72], [3.03, 6.17, 27.25], [1.46, 5.77, 37.84], [1.71, 7.48, 37.59], [-0.41, 6.77, 36.99], [-2.69, 6.02, 36.77], [-2.49, 7.71, 36.3], [2.15, 6.0, 35.63], [-0.1, 5.25, 35.2], [0.14, 6.96, 34.74], [-2.08, 6.22, 34.3], [1.56, 7.43, 33.8], [-2.11, 1.34, 33.34], [0.53, 5.47, 32.88], [-1.69, 4.72, 32.41], [-1.48, 6.42, 31.94], [2.14, 7.63, 31.44], [-0.07, 6.89, 31.0], [0.15, 8.6, 30.52], [-1.08, 4.91, 30.07], [2.54, 6.14, 29.58], [-3.06, 5.88, 29.22], [0.56, 7.12, 28.71], [-1.55, 6.4, 28.2], [-1.45, 8.05, 27.78], [-3.56, 7.2, 27.48], [-5.36, 6.75, 37.84], [-5.11, 8.45, 37.59], [0.56, 3.85, 36.99], [-1.71, 3.09, 36.77], [-1.51, 4.78, 36.3], [-4.67, 6.98, 35.63], [0.87, 2.33, 35.2], [1.11, 4.04, 34.74], [-1.1, 3.3, 34.3], [-5.26, 8.41, 33.8], [2.76, 6.21, 33.34], [-6.29, 6.44, 32.88], [-0.72, 1.8, 32.41], [-0.51, 3.49, 31.94], [-4.68, 8.6, 31.46], [0.9, 3.96, 31.0], [1.12, 5.66, 30.53], [-0.14, 1.99, 30.04], [-4.28, 7.1, 29.63], [-2.1, 2.97, 29.15], [1.53, 4.14, 28.71], [-0.62, 3.47, 28.02], [-0.43, 5.16, 27.76], [-2.6, 4.54, 27.45]], "relaxed_positions_A": [[-0.0, 7.79, 6.96], [-1.94, 5.85, 7.16], [-3.89, 3.9, 8.87], [-0.0, 5.84, 8.91], [-1.95, 7.79, 8.91], [-1.94, 5.85, 10.89], [-3.9, 3.89, 10.88], [-3.9, 5.84, 12.82], [-1.95, 3.9, 12.82], [-3.9, 3.9, 12.85], [-1.95, 5.84, 14.62], [-3.9, 3.9, 14.81], [-1.95, 5.84, 17.09], [-3.9, 3.9, 17.28], [-1.95, 5.84, 19.05], [-1.95, 7.79, 19.08], [0.0, 5.84, 19.08], [-3.96, 3.88, 21.0], [-1.76, 5.73, 21.12], [-1.93, 3.9, 23.4], [-3.82, 5.84, 22.94], [-1.9, 5.79, 22.91], [-4.14, 3.9, 24.81], [-3.11, 5.89, 25.95], [-3.9, 3.89, 6.96], [-1.94, 9.74, 7.16], [-3.89, 7.79, 8.87], [-0.0, 9.74, 8.91], [-5.85, 3.89, 8.91], [-1.94, 9.74, 10.89], [-3.9, 7.79, 10.88], [-3.9, 9.74, 12.82], [-1.95, 7.79, 12.82], [-3.9, 7.79, 12.85], [-1.95, 9.74, 14.62], [-3.9, 7.79, 14.81], [-1.95, 9.74, 17.09], [-3.9, 7.79, 17.28], [-1.95, 9.74, 19.05], [-5.84, 3.9, 19.08], [0.0, 9.74, 19.08], [-3.9, 7.81, 20.99], [-1.91, 9.66, 21.0], [-1.9, 7.7, 23.07], [-3.94, 9.76, 22.87], [-1.93, 9.74, 23.0], [-3.91, 7.87, 24.58], [-2.0, 9.77, 24.81], [-3.9, 7.79, 6.96], [-5.84, 5.85, 7.16], [-7.79, 3.9, 8.87], [-3.9, 5.84, 8.91], [1.95, 3.89, 8.91], [-5.84, 5.85, 10.89], [3.89, 7.79, 10.88], [0.0, 1.95, 12.82], [-5.84, 3.9, 12.82], [0.0, 0.0, 12.85], [-5.84, 5.84, 14.62], [-7.79, 3.9, 14.81], [-5.84, 5.84, 17.09], [0.0, 0.0, 17.28], [-5.84, 5.84, 19.05], [1.95, 3.9, 19.08], [-3.9, 5.84, 19.08], [-7.74, 3.91, 21.02], [-5.84, 5.91, 21.0], [-5.84, 3.9, 22.84], [-0.02, 1.97, 22.96], [-5.83, 5.87, 22.99], [-7.63, 3.96, 24.72], [-5.87, 5.8, 24.8], [3.89, 7.79, 6.96], [1.96, 5.85, 7.16], [0.01, 3.9, 8.87], [-3.9, 9.74, 8.91], [1.95, 7.79, 8.91], [1.95, 5.85, 10.89], [-0.0, 3.89, 10.88], [0.0, 5.84, 12.82], [-5.84, 7.79, 12.82], [0.0, 3.9, 12.85], [1.95, 5.84, 14.62], [0.0, 3.9, 14.81], [1.95, 5.84, 17.09], [0.0, 3.9, 17.28], [1.95, 5.84, 19.05], [1.95, 7.79, 19.08], [-3.9, 9.74, 19.08], [0.06, 3.82, 20.98], [1.77, 5.88, 21.11], [1.93, 3.96, 23.03], [0.0, 5.84, 23.53], [1.92, 5.9, 22.93], [0.19, 3.75, 25.08], [2.52, 6.01, 25.43], [-0.0, 3.89, 6.96], [-1.94, 1.95, 7.16], [0.01, 7.79, 8.87], [-0.0, 1.95, 8.91], [-1.95, 3.89, 8.91], [-1.94, 1.95, 10.89], [-0.0, 7.79, 10.88], [-3.9, 1.95, 12.82], [1.95, 7.79, 12.82], [0.0, 7.79, 12.85], [-1.95, 1.95, 14.62], [0.0, 7.79, 14.81], [-1.95, 1.95, 17.09], [0.0, 7.79, 17.28], [-1.95, 1.95, 19.05], [-1.95, 3.9, 19.08], [0.0, 1.95, 19.08], [-0.0, 7.87, 21.01], [-1.97, 2.03, 21.11], [1.92, 7.81, 23.07], [-3.86, 1.97, 23.06], [-1.94, 1.97, 22.99], [-0.06, 7.91, 25.02], [-1.82, 1.64, 25.32], [-4.44, 3.81, 37.9], [-4.19, 5.52, 37.65], [-6.31, 4.81, 37.05], [3.1, 7.95, 36.83], [-0.59, 1.85, 36.36], [-3.75, 4.04, 35.69], [-6.0, 3.29, 35.26], [-5.76, 4.99, 34.8], [-0.18, 0.36, 34.36], [-4.33, 5.47, 33.86], [-4.11, 7.17, 33.4], [-5.37, 3.5, 32.94], [-3.69, 10.56, 32.46], [-7.37, 4.46, 31.99], [-3.74, 5.66, 31.53], [-5.95, 4.93, 31.04], [-5.74, 6.62, 30.6], [-3.09, 10.75, 30.13], [-3.32, 4.17, 29.66], [2.74, 7.83, 29.1], [-5.36, 5.11, 28.8], [-7.52, 4.4, 27.98], [0.49, 2.21, 27.81], [-1.72, 1.61, 27.26], [0.43, 8.68, 37.9], [-3.22, 2.59, 37.65], [-1.44, 9.68, 37.05], [-3.72, 8.92, 36.83], [-3.52, 10.61, 36.36], [1.12, 8.91, 35.69], [-1.13, 8.16, 35.26], [-0.89, 9.86, 34.8], [-3.1, 9.13, 34.36], [-3.36, 2.55, 33.86], [-3.14, 4.24, 33.4], [-0.5, 8.37, 32.94], [-2.71, 7.63, 32.47], [-2.5, 9.33, 32.0], [-2.77, 2.74, 31.53], [-1.08, 9.8, 31.03], [-4.76, 3.7, 30.59], [-2.09, 7.85, 30.16], [-2.35, 1.27, 29.6], [-4.07, 8.81, 29.2], [-4.35, 2.25, 28.72], [-2.64, 9.28, 28.01], [-2.46, 10.96, 27.79], [3.05, 6.19, 27.27], [1.4, 5.76, 37.9], [1.65, 7.46, 37.65], [-0.47, 6.76, 37.05], [-2.74, 6.0, 36.83], [-2.54, 7.69, 36.36], [2.1, 5.99, 35.69], [-0.16, 5.24, 35.26], [0.09, 6.94, 34.8], [-2.13, 6.2, 34.36], [1.51, 7.42, 33.86], [-2.17, 1.32, 33.4], [0.48, 5.45, 32.94], [-1.74, 4.71, 32.47], [-1.51, 6.41, 32.0], [2.11, 7.62, 31.52], [-0.09, 6.89, 31.04], [0.12, 8.59, 30.57], [-1.11, 4.91, 30.16], [2.52, 6.13, 29.63], [-3.08, 5.88, 29.25], [0.55, 7.11, 28.77], [-1.54, 6.41, 28.18], [-1.45, 8.07, 27.85], [-3.56, 7.19, 27.51], [-5.41, 6.73, 37.9], [-5.16, 8.44, 37.65], [0.51, 3.84, 37.05], [-1.77, 3.08, 36.83], [-1.57, 4.77, 36.36], [-4.72, 6.96, 35.69], [0.82, 2.32, 35.26], [1.06, 4.02, 34.8], [-1.16, 3.28, 34.36], [-5.31, 8.39, 33.86], [2.7, 6.19, 33.4], [-6.34, 6.42, 32.94], [-0.77, 1.79, 32.46], [-0.55, 3.48, 32.0], [-4.72, 8.59, 31.54], [0.87, 3.96, 31.05], [1.09, 5.66, 30.58], [-0.16, 1.99, 30.12], [-4.3, 7.11, 29.68], [-2.12, 2.96, 29.2], [1.52, 4.15, 28.78], [-0.63, 3.47, 28.06], [-0.43, 5.16, 27.82], [-2.6, 4.55, 27.49]], "largest_force_eV_per_A": 0.06}, "notes_on_the_results": {"known_limit": "The crystals have begun to react or mix, which the values include, where atoms have lost at least half of their shortest bonds to their own crystal and are bonded to the other: 2 O of Sr₃Ti₂O₇ (from Ti to Ta). Against measurements of liquid metals on crystals with a gap, this method's works of separation did worse than predicting no change. They are those of ideal, clean faces, and can be many times the measured ones, above all on diamond, SiC and nitrides. Where a line on other endings gives only their values, their warnings weren't printed. Such an ending may have a field, charge in its bands, next to no gap or rearranged atoms, as about half of those in a test of junctions did. Our DFT code often warns that a k-mesh, which is shifted off Γ, lacks the crystal's symmetry. For 107 bulk crystals with that warning, the HSE06 gaps were within 0.1 eV of VASP's. Its effect on the slabs is untested.", "warnings": ["The Fermi level has reached r²SCAN's own conduction band, whose carriers hold it back, so the barriers are less sure. The edges are read just behind the relaxed atoms.", "A negative barrier's size isn't reliable, since the edges were corrected after the charge had settled, and the k-mesh misses the band's extremum. It means that there is little or no barrier, and that the other is about the gap.", "The interface has rearranged, moving an atom of O in Sr₃Ti₂O₇ by 1.5 Å. The work includes that, and another search could end elsewhere."]}, "run_times": ["structure search with the learned potential PET-MAD and D3 (216 atoms): 260 s on 16 vCPUs (Intel Xeon).", "r²SCAN+rVV10 potentials and edges of a bulk crystal in our DFT code (12 atoms): 9 s on 16 vCPUs (AMD EPYC).", "HSE06 band edges of a bulk crystal in our DFT code (12 atoms): 14 s on 16 vCPUs (AMD EPYC).", "r²SCAN+rVV10 relaxation of a slab in our DFT code, 5 runs (96 to 216 atoms): 42 to 559 s each on 16 vCPUs (AMD EPYC).", "r²SCAN+rVV10 single point of a slab in our DFT code, 5 runs (96 to 216 atoms): 37 to 391 s each on 16 vCPUs (AMD EPYC, Intel Xeon)."]}